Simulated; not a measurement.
{"title": "Ordered monolayers of R–COOH (R = 1H,1H,2H,2H-perfluorohexyl) on bare AlN(10-10)", "method": "Plane-wave PAW DFT in VASP 6.6.1, at 0 K with no vibrations. rev-vdW-DF2 relaxed the structures, and r²SCAN+rVV10, optB88-vdW and BEEF-vdW are single points on those. The three vdW-DFs use VASP's recommended PAW datasets at 500 eV, and r²SCAN+rVV10 harder ones at 600 eV. The single points have real-space projectors, a dipole correction and on a metal a finer mesh of k-points than the relaxations. Smearing is Gaussian, of 0.15 eV on a metal and otherwise 0.03, and energies are extrapolated to none. At each density, rigid molecules with extended chains were packed from random starts, the learned potential PET-MAD-S with D3 relaxed and varied the best of those, and DFT relaxed the lowest few. The free molecule is the lowest of up to four conformers, with its chain extended. A second search on the potential began from the lowest arrangements of the heads and their protons that it had found with ethyl tails.", "known_errors": "This kind of calculation missed our marks against measured monolayers, each of which was compared at its measured density, or else at the one with the lowest energy per molecule. For 33 layers the change of work function was off by 0.5 to 0.6 eV (69 to 87%, by the functional), mostly too negative, which is about as poor as guessing one value. Only 8 of those were measured from a clean face, and there rev-vdW-DF2 was off by 0.4 eV (56%). The tilts of 22 were off by 23° (109%), mostly too large. The thicknesses of 13 were off by 18%, and the densities of 18 by 19%, both mostly too small. The energies are unchecked. A second, harder search of 55 random layers found a packing over 0.1 eV lower for 3 of them, by up to 0.3 eV (16%). It moved their changes of work function, which depend strongly on the packing, by about 0.14 eV (12%) on average, and by up to 1.6 eV. Finer k-points moved 16 layers' energies by at most 0.02 eV (0.3% on average). The layer is a perfect crystal with at most three molecules in its cell, on a flat face. So small a cell can space the heads unevenly, which overstates a layer's crowding. A real layer has disordered chains, domains and pinholes, and may rebuild the face, as thiolates do on Cu, Ag and Au by binding adatoms. The search started from the stated form of the head, with acidic protons free to move, so another form may be lower. No barrier to forming the layer, or to its falling apart, was calculated. The energies leave out the entropy that a gas loses on binding, and any solvent, so they don't by themselves say which density forms. ", "face": {"name": "bare AlN(10-10)", "made": "The slab was cut from the bulk crystal, with 4 bilayers and a bare, relaxed back. The lowest 2 are held. It keeps the lattice constants of r²SCAN+rVV10, and was relaxed again in each layer's own cell."}, "molecule": {"formula": "C₇H₅F₉O₂", "smiles": "OC(=O)CCC(F)(F)C(F)(F)C(F)(F)C(F)(F)F", "R": "1H,1H,2H,2H-perfluorohexyl"}, "equation": "R–COOH → RCOO* + H*", "notation": "* marks what is on the face, and a negative energy is downhill from the clean face and the gas. The H* is on one of the face's anions. A tilt is from the face's normal, and the thickness runs from the clean face's highest atom to each molecule's highest, both other than H, and is averaged over the cell's molecules. The change of work function is that of the vacuum level over the face, against that under the slab. It leaves out band bending.", "layers": [{"molecules_per_nm²": 3.24, "area_per_molecule_Å²": 30.9, "molecules_in_the_cell": 1, "k_points": "3×3", "energy_of_the_equation_per_molecule_eV": {"rev-vdW-DF2": -5.04, "r²SCAN+rVV10": -5.44, "optB88-vdW": -5.45, "BEEF-vdW": -4.9}, "energy_per_area_in_rev-vdW-DF2_eV_per_nm²": -16.3, "change_of_work_function_eV": {"rev-vdW-DF2": -0.05, "r²SCAN+rVV10": -0.04, "optB88-vdW": -0.04, "BEEF-vdW": 0.05}, "tilt_of_each_tail_degrees": [45], "thickness_Å": 8.8, "gauche_bonds_within_the_cell's_tails": 0, "each_molecule's_bonds_to_the_face_Å": ["O–Al 1.86, O–Al 1.90"], "packings_relaxed_with_the_potential": 220, "DFT's_other_packings_above_it_eV_per_molecule": [0.03, 0.07]}, {"molecules_per_nm²": 2.59, "area_per_molecule_Å²": 38.6, "molecules_in_the_cell": 2, "k_points": "2×3", "energy_of_the_equation_per_molecule_eV": {"rev-vdW-DF2": -4.98, "r²SCAN+rVV10": -5.38, "optB88-vdW": -5.37, "BEEF-vdW": -4.8}, "energy_per_area_in_rev-vdW-DF2_eV_per_nm²": -12.9, "change_of_work_function_eV": {"rev-vdW-DF2": -0.12, "r²SCAN+rVV10": -0.11, "optB88-vdW": -0.12, "BEEF-vdW": -0.04}, "tilt_of_each_tail_degrees": [46, 79], "thickness_Å": 7.4, "gauche_bonds_within_the_cell's_tails": 0, "each_molecule's_bonds_to_the_face_Å": ["O–Al 1.85, O–Al 1.90", "O–Al 1.87, O–Al 1.88"], "packings_relaxed_with_the_potential": 469, "DFT's_other_packings_above_it_eV_per_molecule": [0.06, 0.08]}, {"molecules_per_nm²": 2.16, "area_per_molecule_Å²": 46.3, "molecules_in_the_cell": 1, "k_points": "2×3", "energy_of_the_equation_per_molecule_eV": {"rev-vdW-DF2": -5.08, "r²SCAN+rVV10": -5.5, "optB88-vdW": -5.52, "BEEF-vdW": -4.85}, "energy_per_area_in_rev-vdW-DF2_eV_per_nm²": -11.0, "change_of_work_function_eV": {"rev-vdW-DF2": -0.22, "r²SCAN+rVV10": -0.21, "optB88-vdW": -0.22, "BEEF-vdW": -0.16}, "tilt_of_each_tail_degrees": [80], "thickness_Å": 5.8, "gauche_bonds_within_the_cell's_tails": 0, "each_molecule's_bonds_to_the_face_Å": ["O–Al 1.85, O–Al 1.91"], "packings_relaxed_with_the_potential": 235, "DFT's_other_packings_above_it_eV_per_molecule": [0.01, 0.03]}], "between_the_densities": {"molecules_per_nm²_with_the_lowest_energy_per_molecule": {"rev-vdW-DF2": 2.16, "r²SCAN+rVV10": 2.16, "optB88-vdW": 2.16, "BEEF-vdW": 3.24}, "one_density_is_within_0.05_eV_of_the_lowest_in_every_method": false, "energy_of_each_added_molecule_eV": {"from 2.16 to 2.59 per nm²": {"rev-vdW-DF2": -4.5, "r²SCAN+rVV10": -4.8, "optB88-vdW": -4.6, "BEEF-vdW": -4.6}, "from 2.59 to 3.24 per nm²": {"rev-vdW-DF2": -5.3, "r²SCAN+rVV10": -5.7, "optB88-vdW": -5.8, "BEEF-vdW": -5.3}}, "note": "An added molecule's energy is a small difference between two layers, which magnifies their errors several times."}, "structure_of_one_layer": {"molecules_per_nm²": 3.24, "cell_Å": [[-5.08, 2.924, 0.0], [-0.395, -5.849, 0.0], [0.0, 0.0, 36.0]], "atoms_Å": ["Al -4.17 -2.07 1.20 held", "N -4.99 -0.53 1.00 held", "Al -3.90 0.72 1.76 held", "N -4.79 2.39 1.84 held", "Al -2.75 -1.44 3.68 held", "N -3.64 0.22 3.64 held", "Al -2.94 -4.38 4.51 held", "N -3.83 -2.71 4.53 held", "Al -1.37 -0.73 6.35", "N -2.26 0.95 6.34", "Al -1.56 -3.65 7.25", "N -2.47 -1.99 7.24", "Al -5.13 2.91 9.07", "N -1.28 -4.16 9.11", "Al -0.21 -2.81 9.90", "N -1.11 -1.24 9.92", "Al -1.43 -0.61 1.20 held", "N -2.26 0.93 1.00 held", "Al -1.56 -3.67 1.76 held", "N -2.45 -2.00 1.84 held", "Al -0.40 -5.83 3.68 held", "N -1.29 -4.17 3.64 held", "Al -0.20 -2.92 4.51 held", "N -1.09 -1.24 4.53 held", "Al -4.11 -2.18 6.34", "N -5.01 -0.51 6.33", "Al -3.92 0.75 7.21", "N -4.81 2.43 7.25", "Al -2.69 -1.44 9.05", "N -3.64 0.21 9.00", "Al -2.96 -4.41 9.89", "N -3.81 -2.74 9.89", "O -4.60 -0.36 11.61", "C -3.47 -0.04 12.11", "O -2.72 0.90 11.66", "C -2.98 -0.85 13.27", "C -1.58 -0.43 13.75", "C -1.16 -1.28 14.93", "F -1.00 -2.61 14.54", "F -2.15 -1.27 15.90", "C 0.18 -0.83 15.60", "F 0.15 0.53 15.78", "F 1.19 -1.11 14.70", "C 0.52 -1.49 16.97", "F 0.56 -2.85 16.80", "F -0.46 -1.19 17.87", "C 1.87 -1.06 17.62", "F 2.07 -1.80 18.73", "F 1.83 0.25 17.98", "F 2.91 -1.25 16.78", "H -3.72 -0.78 14.08", "H -2.98 -1.91 12.95", "H -1.57 0.62 14.05", "H -0.85 -0.56 12.93", "H -4.00 -2.45 10.86"]}, "run_times": ["rev-vdW-DF2 relaxation of a molecule in VASP, with the learned potential PET-MAD-S choosing the steps, 2 runs (23 atoms): 776 to 960 s each on 32 vCPUs (AMD EPYC).", "single points of a molecule in VASP, in rev-vdW-DF2, optB88-vdW, BEEF-vdW (23 atoms): 309 s on 32 vCPUs (AMD EPYC).", "single points of a molecule in VASP, in r²SCAN+rVV10 (23 atoms): 320 s on 32 vCPUs (AMD EPYC).", "search over packings with the learned potential PET-MAD-S and D3, 12 runs (43 to 71 atoms): 218 to 444 s each on 16 vCPUs (AMD EPYC, Intel Xeon).", "rev-vdW-DF2 relaxation in VASP, with the learned potential PET-MAD-S choosing the steps, 12 runs (55 to 126 atoms): 205 to 1,320 s each on 32 vCPUs (AMD EPYC, Intel Xeon).", "rev-vdW-DF2 relaxation in VASP, with the learned potential PET-MAD-S choosing the steps, 5 runs (32 to 48 atoms): 241 to 352 s each on 16 vCPUs (AMD EPYC).", "single points in VASP, in rev-vdW-DF2, optB88-vdW, BEEF-vdW, 4 runs (55 to 126 atoms): 234 to 1,146 s each on 32 vCPUs (AMD EPYC, Intel Xeon).", "single points in VASP, in r²SCAN+rVV10, 6 runs (32 to 126 atoms): 230 to 1,484 s each on 32 vCPUs (AMD EPYC, Intel Xeon).", "single points in VASP, in rev-vdW-DF2, with spin, 3 runs (55 to 126 atoms): 318 to 1,136 s each on 32 vCPUs (AMD EPYC).", "single points in VASP, in rev-vdW-DF2, optB88-vdW, BEEF-vdW, 2 runs (32 to 48 atoms): 305 to 432 s each on 16 vCPUs (AMD EPYC).", "search over packings with the learned potential PET-MAD-S and D3, 6 runs (102 to 126 atoms): 810 to 1,592 s each on 32 vCPUs (AMD EPYC, Intel Xeon)."]}